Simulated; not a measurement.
{"formula": "IrPSe", "space_group": "Pbca", "property": "Bader charges", "method": {"name": "r²SCAN, with Bader's analysis of the density", "program": "our DFT code", "known_error": "In our tests on over 100 crystals, our DFT code's and VASP's mean charges of an element differed by 0.01 e in the median, and by about 0.3 e at most, in perchlorates, where our DFT code's match a calculation with all the electrons."}, "notes": ["A Bader charge is not an oxidation state: in a salt it's usually smaller, and in an alloy it also counts how the atoms share the space.", "Our own script averages the atoms' charges, and gives any maximum of the density on a bond between two like atoms of a non-metal or metalloid to those atoms.", "The values leave out spin–orbit coupling.", "The remaining notes are on the crystal's structure and ground state.", "The gap in r²SCAN is typically 20 to 30% too narrow, by our tests."], "caution": "The crystal's structure or ground state is in some doubt; see the notes after the results.", "values": {"mean_charges_e": {"Ir": 0.02, "P": 0.23, "Se": -0.26}, "mean_basin_volumes_Å3": {"Ir": 17.4, "P": 14.3, "Se": 18.9}}, "structure": {"cell": {"a": 5.83, "b": 5.908, "c": 11.771}, "sites": [["Ir", "8c", 0.0167, 0.1843, 0.1187], ["P", "8c", 0.1208, 0.6808, 0.5666], ["Se", "8c", 0.115, 0.0829, 0.3244]], "relaxed_in": "r²SCAN", "starting_structure": "a guess, made by putting other elements into another crystal's structure, and relaxing or resizing it with learned potentials"}, "ground_state": {"method": "r²SCAN", "program": "our DFT code", "energy_above_hull_meV_per_atom": 14, "magnetic_order": "none"}, "notes_on_the_results": {"notes": ["The remaining notes are on the crystal's structure and ground state.", "The crystal lies 14 meV per atom above another structure of this formula, one from our own calculations in space group Pca2_1."]}, "run_times": {"this_property": ["Our DFT code, r²SCAN single point with Bader charges (24 atoms, 100 k-points): 23 s on 16 vCPUs (AMD EPYC)."]}}